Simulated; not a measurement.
{"subject": "Segregation of Ta to the Σ11 (332)[1-10] symmetric tilt boundary of Mo (bcc)", "series": ["Guests at the Σ11 (332)[1-10] symmetric tilt boundary of Mo (bcc), in which the guest changes", "Ta at the grain boundaries of Mo (bcc), in which the boundary changes", "Ta at the Σ11 (332)[1-10] symmetric tilt boundary of bcc metals, in which the host changes"], "method": "Plane-wave PAW r²SCAN, at a cutoff of 450 eV, with no spin–orbit coupling, zero-point energy or entropy. The periodic cell has 152 sites and one guest for every 0.93 nm² of the boundary, 10.3 Å from its images. Its size is fixed, and its second boundary, whose atoms are held, is 13.0 Å away. The learned potential PET-MAD proposed forms at the boundary from 21 starts. r²SCAN relaxed 6 of those forms, mostly the likeliest to be lowest. The perfect crystal, in a cell of 128 sites, was searched likewise. The starts had the guest both on sites and in holes, and an atom that it replaces goes to the perfect crystal. A guest beside a vacancy wasn't tried, and a large one may lie lower there. Relaxations ran to 0.015 eV/Å, looser than the program's default, on 4 k-points with a Gaussian smearing of 0.25 eV. Each energy is a single point on 24 k-points, at a smearing of 0.15 eV, with a search for lower electronic states, extrapolated to no smearing. In those the program solves a few k-points and interpolates to the rest, which isn't its default, and the search's trials take a coarser mesh. The other cells' meshes are about as dense. The other methods are such single points on r²SCAN's lowest structures, scaled to their own volume of Mo: PBEsol (300 eV, lengths × 0.9932) and RPBE (300 eV, lengths × 1.008). Neighbours are an element's atoms up to 1.25 times as far as its nearest. A segregation energy is a form's energy less that of the guest's lowest form in the perfect crystal, so a negative one means that the boundary binds it. Whether the guest would dissolve or precipitate isn't tested.", "known_errors": "In our tests on 14 cases in metals, twice the area moved the lowest segregation energy by 0.04 eV on average (6% of the mean size, and at most 0.20 eV), and the change in the work of separation by 0.05 eV on average (5% of the mean size, and at most 0.39 eV). Harder searches on other potentials found a form over 0.05 eV lower, in the bulk or at the boundary, in none of 40 random cases, and on the faces in 1 of 40.", "lab_check": "This sort missed its lab check, of segregation energies in metals. Differences between guests' enthalpies in one metal were off by 0.43 eV, or 139% of their measured size. The median of three of our higher-energy boundaries stood for a polycrystal. Ours is the lowest site's energy at 0 K, while a measurement is made hot, and averages over many sites.", "clean_boundary": {"method": "r²SCAN", "crystal": "bcc", "sigma": 11, "disorientation_deg": 50.48, "energy_J_m2": 1.934, "excess_volume_A": 0.22, "work_of_separation_J_m2": 4.58, "roomiest_hole_radius_A": 2.0, "roomiest_hole_radius_in_the_bulk_A": 1.76, "repeat_in_coincidence_cells": 1, "found_by": "A search of 5,443 trials on interatomic potentials, ranked by the learned PET-MAD, varied the grains' slide, the boundary's number of atoms and its repeat, at the crystal's composition. r²SCAN relaxed the lowest candidates, and this is the lowest of those that ended soundly, or the simplest that ties with it. Another form lies within 3% of its energy."}, "in_the_perfect_crystal": [{"form": "in place of Mo", "r²SCAN": {"site_without_the_guest": {"neighbours": "14 Mo at a mean 2.91 Å", "Voronoi_volume_A3": 15.6}, "guest_to_neighbours_A": {"Mo": [2.75, 2.75, 2.75, 2.75, 2.75, 2.75, 2.75, 2.75, 3.15, 3.15, 3.15, 3.15, 3.15, 3.15]}, "guest_Voronoi_volume_A3": 15.9, "largest_move_of_the_host_A": 0.02, "guest_Bader_charge_e": 0.61}}], "at_the_boundary": [{"form": "in place of Mo, 1.0 Å from the plane (the roomiest site)", "such_places_per_nm2": 8.59, "r²SCAN": {"site_without_the_guest": {"neighbours": "13 Mo at a mean 2.99 Å", "Voronoi_volume_A3": 17.8}, "guest_to_neighbours_A": {"Mo": [2.72, 2.72, 2.89, 2.91, 2.92, 2.92, 2.93, 3.07, 3.09, 3.21, 3.24, 3.34, 3.38, 3.38]}, "guest_Voronoi_volume_A3": 18.4, "largest_move_of_the_host_A": 0.1, "guest_Bader_charge_e": 0.68, "segregation_energy_eV": -0.11}}, {"form": "in place of Mo, 3.8 Å from the plane", "such_places_per_nm2": 8.59, "r²SCAN": {"site_without_the_guest": {"neighbours": "14 Mo at a mean 2.91 Å", "Voronoi_volume_A3": 15.8}, "guest_to_neighbours_A": {"Mo": [2.74, 2.74, 2.74, 2.76, 2.76, 2.76, 2.78, 2.89, 3.08, 3.08, 3.16, 3.17, 3.17, 3.17]}, "guest_Voronoi_volume_A3": 16.1, "largest_move_of_the_host_A": 0.04, "guest_Bader_charge_e": 0.62, "segregation_energy_eV": 0.05}}, {"form": "in place of Mo, 2.5 Å from the plane", "such_places_per_nm2": 8.59, "r²SCAN": {"site_without_the_guest": {"neighbours": "13 Mo at a mean 2.91 Å", "Voronoi_volume_A3": 16.5}, "guest_to_neighbours_A": {"Mo": [2.75, 2.75, 2.75, 2.78, 2.78, 2.8, 2.82, 2.99, 2.99, 3.19, 3.2, 3.2, 3.22, 3.39]}, "guest_Voronoi_volume_A3": 17.0, "largest_move_of_the_host_A": 0.07, "guest_Bader_charge_e": 0.67, "segregation_energy_eV": 0.1}}, {"form": "in place of Mo, 3.1 Å from the plane (the tightest site)", "such_places_per_nm2": 8.59, "r²SCAN": {"site_without_the_guest": {"neighbours": "12 Mo at a mean 2.85 Å", "Voronoi_volume_A3": 15.3}, "guest_to_neighbours_A": {"Mo": [2.6, 2.71, 2.73, 2.74, 2.74, 2.76, 2.76, 2.76, 3.14, 3.14, 3.14, 3.14, 3.24, 3.24]}, "guest_Voronoi_volume_A3": 15.7, "largest_move_of_the_host_A": 0.06, "guest_Bader_charge_e": 0.62, "segregation_energy_eV": 0.15}}, {"form": "in place of Mo, 1.9 Å from the plane", "such_places_per_nm2": 8.59, "r²SCAN": {"site_without_the_guest": {"neighbours": "12 Mo at a mean 2.83 Å", "Voronoi_volume_A3": 15.5}, "guest_to_neighbours_A": {"Mo": [2.57, 2.69, 2.71, 2.72, 2.75, 2.75, 2.81, 2.82, 3.11, 3.11, 3.11, 3.15]}, "guest_Voronoi_volume_A3": 15.9, "largest_move_of_the_host_A": 0.07, "guest_Bader_charge_e": 0.52, "segregation_energy_eV": 0.33}}, {"form": "in place of Mo, 0.7 Å from the plane", "such_places_per_nm2": 8.59, "r²SCAN": {"site_without_the_guest": {"neighbours": "12 Mo at a mean 2.84 Å", "Voronoi_volume_A3": 15.6}, "guest_to_neighbours_A": {"Mo": [2.57, 2.61, 2.69, 2.72, 2.72, 2.89, 2.93, 3.0, 3.01, 3.04, 3.04, 3.13]}, "guest_Voronoi_volume_A3": 16.2, "largest_move_of_the_host_A": 0.09, "guest_Bader_charge_e": 0.45, "segregation_energy_eV": 0.61}}], "lowest_form": {"segregation_energy_eV": {"r²SCAN": -0.11, "PBEsol": -0.11, "RPBE": -0.11}, "agreement": "The methods agree on the sign. In r²SCAN, PBEsol and RPBE the boundary binds the guest. They span 0.00 eV, or 0% of the largest."}, "cohesion": {"method": "The cell is parted at the weakest cut that was found for the clean boundary (others may be as weak) by 13 Å of vacuum, with a dipole correction, and relaxed. The change in the work of separation is the guest's energy on the faces less that in its lowest form at the boundary (Rice and Wang's measure), so a positive one strengthens it and a negative one embrittles it. This is ideal brittle parting, with no plasticity, and it matters only as far as the guest gathers there. r²SCAN relaxed 4 of the potential's forms on the faces. Some places that would also draw an added Mo atom out of the perfect crystal aren't counted for an added guest.", "lab_check": "This sort passed its lab check, of the sign of a guest's effect on cohesion in metals. Most of those measurements are loose, and the size of the change is unchecked.", "with_the_guest_in_its_lowest_form_on_or_just_under_either_face": {"form": "in place of Mo, 1.6 Å beneath the outermost plane of a face", "r²SCAN": {"site_without_the_guest": {"neighbours": "13 Mo at a mean 2.89 Å", "Voronoi_volume_A3": 17.3}, "guest_to_neighbours_A": {"Mo": [2.7, 2.71, 2.71, 2.78, 2.78, 2.78, 2.84, 2.96, 2.96, 3.06, 3.19, 3.2, 3.2]}, "guest_Voronoi_volume_A3": 17.8, "largest_move_of_the_host_A": 0.07, "guest_Bader_charge_e": 0.71, "change_in_work_function_eV": 0.01, "segregation_energy_eV": -0.01}, "change_in_work_of_separation_eV_per_guest": {"r²SCAN": 0.11, "PBEsol": 0.11, "RPBE": 0.11}, "at_this_coverage": {"r²SCAN": {"J_m2": 0.02, "percent_of_the_clean_work": 0.4}}, "agreement": "The methods agree on the sign. In r²SCAN, PBEsol and RPBE it raises the work of separation of the boundary. They span 0.00 eV, or 0% of the largest."}, "with_the_guest_left_where_that_cut_finds_it": {"form": "in place of Mo, 0.5 Å beneath the outermost plane of a face, though open to the vacuum", "r²SCAN": {"site_without_the_guest": {"neighbours": "9 Mo at a mean 2.80 Å"}, "guest_to_neighbours_A": {"Mo": [2.66, 2.72, 2.73, 2.73, 2.75, 2.75, 3.07, 3.1, 3.1]}, "largest_move_of_the_host_A": 0.08, "guest_Bader_charge_e": 0.36, "change_in_work_function_eV": -0.01, "segregation_energy_eV": 0.18}, "change_in_work_of_separation_eV_per_guest": {"r²SCAN": 0.29, "PBEsol": 0.23, "RPBE": 0.28}, "at_this_coverage": {"r²SCAN": {"J_m2": 0.05, "percent_of_the_clean_work": 1.1}}, "agreement": "The methods agree on the sign. In r²SCAN, PBEsol and RPBE it raises the work of this parting, which isn't the easiest. They span 0.06 eV, or 21% of the largest."}}, "structure": {"about": "The lowest form at the boundary, relaxed in r²SCAN, in Å, from the guest outwards. The boundary is normal to z.", "cell": [[8.912, 5.225, 0.0], [-8.912, 5.225, 0.0], [0.0, 0.0, 25.967]], "atoms": "Ta 0.00 0.00 0.00; Mo 2.32 -1.42 0.10; Mo -2.32 -1.42 0.09; Mo 0.00 -2.35 -1.68; Mo -2.24 1.47 -1.13; Mo 2.25 1.47 -1.14; Mo 2.24 1.27 1.39; Mo -2.24 1.27 1.39; Mo 0.00 0.53 -3.03; Mo 0.00 -2.55 1.74; Mo 0.00 2.69 1.75; Mo 0.00 0.33 3.22; Mo 0.00 2.88 -1.69; Mo -2.21 -0.88 -2.39; Mo 2.22 -0.88 -2.39; Mo 2.20 -1.09 2.60; Mo -2.21 -1.09 2.60; Mo -2.22 3.84 0.10; Mo 2.23 3.84 0.10; Mo -4.47 0.04 -0.22; Mo 4.47 0.04 -0.22; Mo -2.23 -3.77 -1.14; Mo 2.23 -3.77 -1.14; Mo 0.00 -1.84 -4.39; Mo -2.22 1.96 -3.75; Mo 2.23 1.96 -3.75; Mo 2.23 1.77 3.90; Mo -2.23 1.77 3.90; Mo -0.01 -2.05 4.54; Mo 0.00 -5.21 -0.18; Mo -4.47 -2.33 -1.72; Mo 4.48 -2.33 -1.72; Mo -4.46 0.52 -3.05; Mo 4.46 -2.56 1.73; Mo 4.46 0.52 -3.05; Mo -4.47 -2.56 1.74; Mo -2.23 -3.27 -3.75; Mo 2.23 -3.27 -3.75; Mo 4.45 0.32 3.20; Mo -4.46 0.32 3.20; Mo -0.01 3.18 4.54; Mo 0.00 3.38 -4.39; Mo -2.23 -0.41 -5.07; Mo 2.23 -0.41 -5.07; Mo 0.00 -4.69 -3.03; Mo 2.23 -3.46 3.90; Mo -2.23 -3.46 3.90; Mo 2.23 -0.62 5.24; Mo -2.23 -0.62 5.24; Mo 0.00 1.02 -5.74; Mo 0.00 -4.90 3.21; Mo 0.00 0.80 5.89; Mo -4.45 -1.84 -4.39; Mo 4.46 -1.84 -4.39; Mo 4.45 -2.05 4.53; Mo -4.46 -2.05 4.53; Mo 6.69 1.25 1.40; Mo -6.70 1.25 1.40; Mo 0.00 -4.21 -5.74; Mo -6.69 -0.88 -2.40; Mo 6.69 -0.88 -2.40; Mo 2.23 2.44 -6.42; Mo 0.00 -1.35 -7.09; Mo -2.23 2.44 -6.42; Mo 6.68 -1.10 2.62; Mo -6.69 -1.10 2.62; Mo 2.22 2.23 6.57; Mo -2.23 2.23 6.57; Mo 2.23 -2.78 -6.42; Mo -2.23 -2.78 -6.42; Mo 4.45 1.02 -5.75; Mo -4.46 1.02 -5.75; Mo 0.00 -4.42 5.90; Mo 0.00 -1.57 7.24; Mo 4.45 0.80 5.89; Mo -4.46 0.80 5.89; Mo 2.22 -3.00 6.57; Mo -2.23 -3.00 6.57; Mo 2.22 0.07 -7.74; Mo -2.23 0.07 -7.74; Mo 0.00 3.87 -7.09; Mo 0.00 3.65 7.24; Mo 2.22 -0.15 7.91; Mo -2.23 -0.15 7.91; Mo -6.69 -0.41 -5.07; Mo 6.69 -0.41 -5.07; Mo 4.46 -1.35 -7.09; Mo -4.46 -1.35 -7.09; Mo 6.68 -0.62 5.24; Mo -6.69 -0.62 5.24; Mo 0.00 1.51 -8.45; Mo 4.45 -1.57 7.24; Mo -4.46 -1.57 7.24; Mo 0.00 1.28 8.59; Mo 0.00 -3.72 -8.45; Mo 0.00 -3.95 8.59; Mo 2.23 -2.31 -9.08; Mo -2.23 -2.31 -9.08; Mo 4.45 1.51 -8.45; Mo -4.46 1.51 -8.45; Mo 4.45 1.28 8.59; Mo -4.46 1.28 8.59; Mo 2.22 2.92 -9.08; Mo -2.23 2.92 -9.09; Mo 0.00 -0.86 -9.78; Mo 2.22 -2.52 9.24; Mo -2.23 -2.52 9.24; Mo 2.22 2.70 9.24; Mo -2.23 2.70 9.24; Mo 0.00 -1.10 9.95; Mo 6.68 0.07 -7.74; Mo -6.69 0.07 -7.74; Mo 6.68 -0.15 7.92; Mo -6.69 -0.15 7.92; Mo 2.22 0.57 -10.37; Mo -2.23 0.57 -10.37; Mo 0.00 4.36 -9.78; Mo 0.00 4.13 9.95; Mo 4.45 -0.86 -9.78; Mo -4.46 -0.86 -9.78; Mo 2.22 0.31 10.59; Mo -2.23 0.31 10.59; Mo 4.45 -1.10 9.95; Mo -4.46 -1.10 9.95; Mo 0.00 1.76 11.28; Mo 0.00 2.02 -11.27; Mo 0.00 -3.20 -11.27; Mo 0.00 -3.47 11.28; Mo 2.22 -1.79 -11.58; Mo -2.23 -1.79 -11.58; Mo 2.22 -2.04 11.87; Mo -2.23 -2.04 11.87; Mo 4.45 1.76 11.28; Mo -4.46 1.76 11.28; Mo 2.22 3.43 -11.58; Mo -2.23 3.43 -11.58; Mo 4.45 2.02 -11.27; Mo -4.46 2.02 -11.27; Mo 6.68 0.57 -10.37; Mo -6.69 0.57 -10.37; Mo 2.22 3.18 11.87; Mo -2.23 3.18 11.87; Mo 6.68 0.31 10.59; Mo -6.69 0.31 10.59; Mo 0.00 -0.59 12.77; Mo 2.22 0.82 -12.89; Mo -2.23 0.82 -12.89; Mo 4.45 -0.59 12.77; Mo -4.46 -0.59 12.77; Mo 0.00 4.63 12.77; Mo 6.68 0.82 -12.89; Mo -6.69 0.82 -12.89"}, "run_times": ["relaxations with the learned potential PET-MAD, which propose the guest's sites, 3 runs (128 to 152 atoms): 75 to 264 s each on 16 vCPUs (AMD EPYC).", "r²SCAN relaxation, 12 runs (128 to 152 atoms): 153 to 1,533 s each on 8 vCPUs (AMD EPYC, Intel Xeon).", "r²SCAN single point, with a search for lower electronic states, in the DFT code, 11 runs (128 to 152 atoms): 340 to 3,673 s each on 16 vCPUs (AMD EPYC, Intel Xeon).", "r²SCAN single point, with a search for lower electronic states, in the DFT code, 2 runs (128 to 152 atoms): 33 to 59 s each on one H200.", "PBEsol stresses of the perfect crystal, for its lattice, in the DFT code (1 atoms): 5 s on 16 vCPUs (AMD EPYC).", "PBEsol single point, with a search for lower electronic states, in the DFT code, 3 runs (128 to 152 atoms): 20 to 30 s each on one H200.", "PBEsol single point, with a search for lower electronic states, in the DFT code, 4 runs (128 to 152 atoms): 144 to 1,230 s each on 16 vCPUs (AMD EPYC, Intel Xeon).", "RPBE stresses of the perfect crystal, for its lattice, in the DFT code (1 atoms): 4 s on 16 vCPUs (AMD EPYC).", "RPBE single point, with a search for lower electronic states, in the DFT code, 3 runs (128 to 152 atoms): 18 to 26 s each on one H200.", "RPBE single point, with a search for lower electronic states, in the DFT code, 4 runs (128 to 152 atoms): 100 to 1,312 s each on 16 vCPUs (AMD EPYC, Intel Xeon).", "r²SCAN relaxation (152 atoms): 21 s on one H200.", "r²SCAN relaxation, 5 runs (152 atoms): 274 to 575 s each on 16 vCPUs (AMD EPYC, Intel Xeon)."]}